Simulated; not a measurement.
{"formula": "Y5Ag2In4", "space_group": "Pbam", "property": "magnetic ground state among collinear orders", "method": {"name": "r²SCAN", "program": "dft", "known_error": "On metals with no moment on V to Ni or in an f shell in our tests, it told rightly whether a magnet has a net moment or is an antiferromagnet in 4 of 7, gave moments to 7 of 18 that have no magnetic order, and made weak magnets' moments several times too large. Its competing phases and elements may have used any of our builds. Put on one zero, their energies agreed within 0.13 meV per atom in nine of ten, but about one magnetic run in fifty ended in another state."}, "notes": ["The moments are spins alone, and a site's is that within a sphere whose radius is about 0.4 of its atom's shortest bond.", "A label such as Y1 counts that element's sites, in the structure's order."], "caution": "Some of these results are doubtful; see the notes after them.", "values": {"magnetic_order": "ferromagnetic", "kind_of_order_is_decided_in_this_method": false, "net_moment_μB_per_formula_unit": 0.2, "magnetisation_T": 0.008, "site_moments_μB": {"Y1": 0.09}, "spin_polarisation_at_fermi_level_percent": -2, "list_of_orders": [{"order": "parallel spins", "energy_meV_per_magnetic_atom": 0}, {"order": "no moments", "energy_meV_per_magnetic_atom": 1.4}]}, "structure": {"cell": {"a": 8.191, "b": 18.333, "c": 3.688}, "sites": [["Y", "2a", 0, 0, 0], ["Y", "4g", 0.1206, 0.422, 0], ["Y", "4g", 0.2285, 0.2135, 0], ["Ag", "4h", 0.0212, 0.3034, 0.5], ["In", "4h", 0.0897, 0.8497, 0.5], ["In", "4h", 0.2095, 0.5676, 0.5]], "relaxed_in": "r²SCAN", "starting_structure": "a guess, made by putting other elements into another crystal's structure, and relaxing or resizing it with learned potentials"}, "ground_state": {"method": "r²SCAN", "program": "dft", "energy_above_hull_meV_per_atom": 6}, "notes_on_the_results": {"notes": ["By their coarse meshes of k-points, the list's energies can be several meV off.", "The polarisation is averaged over about 0.1 eV, and is negative since it favours the minority spin.", "The magnetic order is undecided, since the lowest states are too close to rank with confidence. The values are for one of them. DFT often gives a metal weak moments that the real one lacks, so this one's may not be real.", "No state is clearly lower than this one, of those found from six collinear starts. The list's distances and energies, per magnetic atom, are from rougher runs with fewer k-points, on the structure relaxed from parallel spins. With the full k-points, and relaxed only where that promised a gain, the best other state lies 1.8 meV per magnetic atom higher. One rougher run, whose opposed spins are slight within the atomic spheres, ended 0.5 meV per magnetic atom above parallel spins, and isn't counted among the other states. The atoms that count as magnetic here are 1/5 of the Y."]}}